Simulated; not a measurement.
{"film": "amorphous Ga–Zn oxide (Ga:Zn = 1:5)", "defect": "an oxygen vacancy", "series": "Oxygen vacancies in amorphous Ga–Zn oxide (Ga:Zn = 1:5), from site to site", "method": "Plane-wave PAW DFT in our DFT code, at the one k-point (¼, ¼, ¼) and at the film's own fixed lattice. r²SCAN found the structures, with the middle of a smooth cutoff at 330 eV in the searches and then at 540 eV. HSE06, DD-PBE0 and HISS are single points at those structures, at 510 eV. DD-PBE0 has 1/ε∞ = 0.288 of exact exchange, by the film's calculated ε∞, and HISS is a double range-separated hybrid. An even number of electrons was relaxed without spin, and then tested for a lower magnetic state in r²SCAN, but in the hybrids only at saddles with a narrow gap. \"HSE06, relaxed\" is no single point, but has each structure converged again in HSE06. At each charge DFT relaxed starting structures about the site, and for a full shell that stayed there a learned potential proposed more. The lowest form at the site was taken, which needn't be the lowest in the cell. Where hops were searched, it then settled, step by step, into any lower minimum that it reaches with its electrons kept, either over less than 0.2 eV or, if that minimum is no hop away, by a way no higher than its lowest hop. Values are for the settled form unless they say otherwise. A vacancy lies at that O site of the perfect film which is left over when all O are matched to those by the least movement, so it can move while trapped electrons stay on some of the same metals. An ionised one often settles at another site, and its main level then includes that move. Annealing, which wasn't done, would let an ionised one find lower sites and the glass close up further about it, and so raise its levels. A hop moves an O or H by over 1.5 Å to another site, or changes what an H is bonded to. It keeps any trapped electrons at every minimum and saddle on its way, and in r²SCAN has a barrier back of at least 0.15 eV. Its barrier is r²SCAN's highest saddle over the start, with no zero-point energy or correction for images. Where it has several, those within 0.1 eV of that one were tested too, and some lower ones, as where its prefactor is large. Its rate adds the waiting time over any of them that lengthens the wait by a quarter or more in some method. An untested one may still be the slowest. A rate is along that one way, and counts no time in any minimum but the start. A hop's end may fall further. A single hop may be undone, so these aren't the activation energies of diffusion. Climbing-image nudged elastic bands (NEBs) ran towards the likeliest neighbouring minima. A saddle was sought at each hump, and any that converged was relaxed down both sides, until saddles, or NEBs with no hump, joined the two ends, or a few rounds had run. The lowest hops found are given, with each sort of end in turn. Rates are from harmonic transition-state theory with quantum modes and no thermal expansion, times Skodje and Truhlar's tunnelling factor for a parabolic barrier. A prefactor is one saddle's rate divided by exp(−barrier/kT), so it includes the zero-point energy, which the barrier leaves out. Every method's rate has r²SCAN's prefactor, in which any other mode within 15 cm⁻¹ of zero counts as 15. The modes are the whole cell's, at the lower cutoff. Structures and charges are r²SCAN's. In, Ga and Zn count as bonded to O within 2.65, 2.35 and 2.5 Å, and to H within 2.45, 2.2 and 2.25. A bond to O is broken or made if it passes that by 0.15 Å on both sides. Coordinates are in Å from the O, the vacant site, the H or the middle of two H.", "film's_making": "The film is modelled by 7 cubic, periodic and stoichiometric cells of 150 atoms, with no surface and no hydrogen of their own. A learned potential cooled each from a melt, at 30 K/ps from 1,900 to 700 K, at no pressure. Most compositions were cooled more slowly, but those like this one then tend to crystallise. 1 more of this film's cells was dropped for beginning to crystallise. r²SCAN relaxed the cells to zero pressure, though a cube keeps a shear stress of about 1 GPa, and aged them: it put a vacancy (neutral, and +2) or a proton at each O, or a hydride beside each metal atom, relaxed, undid that and relaxed again, and kept any form that was over 0.04 eV lower with no O–O or metal–metal bond. A wider search can still find lower ones. A sputtered or ALD film isn't made so, and its structure may differ.", "known_errors": "At 34 sites r²SCAN's search was repeated with twice the effort and another seed. Of their 50 lowest barriers, 37 stayed within 0.05 eV. The rest moved by a median of 24%, and three several-fold, mostly as the defect began in another form. At the full cutoff and with opposite finite differences, 12 hops' r²SCAN prefactors moved by 0.08 of a decade (root mean square; 20%), but the harmonic approximation itself wasn't tested. Converged again in cells eight times as large, in r²SCAN at the lower cutoff, 61 barriers moved by 0.10 eV (root mean square; 12% of their mean), and most where the defect rearranges the film widely. Nine more had saddles whose filled level lay over r²SCAN's conduction edge or within 0.3 eV of it, and at least four of those ionised. Even with their electrons kept at the defect, the nine fell by 25% on average (17% in HSE06 at those structures), and two by over 75%. At the same structures, 31 r²SCAN barriers differed in VASP by 0.05 eV (root mean square; 6%). Against the RPA at the same structures, 36 barriers of defects with H were on average 12% lower in r²SCAN, and 7 to 8% in HSE06 and DD-PBE0, while HISS's scattered by 12%. For 24 of bare vacancies, the root mean square difference was 5% in HSE06 and DD-PBE0, 10% in r²SCAN and 14% in HISS. ", "lab_check": "We found no measured barrier or rate that is known to be this defect's, so these values are unchecked. Models of films' anneals and transistors' drift that were built on like calculations have missed their tests against measurements.", "cell": {"atoms": "Ga12 Zn60 O78", "side_Å": 12.41, "film's_density_g/cm³": 5.27}, "site": "cell 3, site 84 (Ga2Zn), an O that was chosen at random, apart from its cell's others", "charges": [{"charge": "+2", "start": {"vacant_O_site_in_the_perfect_film": {"its_metals_(and_how_many_O_each_has)": "Ga at 1.82 Å (4 O), Ga at 1.84 Å (4 O), Zn at 1.98 Å (4 O)", "Bader_charge_e": -1.34, "electron's_potential_energy_over_the_mean_at_O_eV": -0.28}}, "search": "10 relaxations at neighbouring places, 43 NEBs and 43 saddles", "hops": [{"hop": "the vacancy moves", "saddles_on_the_way": 3, "at_the_highest": "a rearrangement on the way", "film's_change": {"furthest_move": "O by 1.78 Å", "move_over_0.5_Å": "4 O, 4 Zn and 1 Ga", "bonds_broken": "1 Ga–O and 5 Zn–O", "bonds_made": "1 Ga–O and 7 Zn–O"}, "saddle": {"its_unstable_mode_moves_most": "O", "moving_O's_metals": "Ga at 1.79 Å (4 O), Zn at 1.92 Å (4 O)", "atoms_within_3.5_Å_of_the_moving_O_xyz": "O 0.00 0.00 0.00; Ga -0.21 -1.70 -0.52; Zn 0.34 0.39 1.85; O 2.19 -0.40 1.62; Zn 2.83 0.02 -0.17; O -1.95 -1.79 -1.25; Zn -2.89 -0.29 -0.54; O 0.54 -2.83 0.78; O 0.23 -2.23 -2.41; O -1.00 -0.60 3.10; Zn -2.49 0.30 2.20; O 2.71 1.74 -0.95", "imaginary_wavenumber_cm⁻¹": 107}, "end": {"metals_about_the_emptied_site": "GaZn3"}, "end_over_the_start_eV": {"r²SCAN": 0.95, "HSE06": 1.1, "DD-PBE0": 1.2, "HISS": 1.53, "HSE06, relaxed": 1.1}, "barrier_eV": {"r²SCAN": 1.24, "HSE06": 1.37, "DD-PBE0": 1.47, "HISS": 1.78, "HSE06, relaxed": 1.37}, "barrier's_range_across_methods": {"eV": 0.53, "percent_of_their_mean": 37}, "zero-point_change_eV": -0.11, "other_saddles_that_slow_it": [{"over_r²SCAN's_highest_eV": {"r²SCAN": -0.12, "HSE06": -0.11, "DD-PBE0": -0.11, "HISS": -0.12}, "imaginary_wavenumber_cm⁻¹": 62, "zero-point_change_eV": -0.1, "prefactor_THz": {"100 °C": 29.0, "250 °C": 18.0, "400 °C": 15.0}}], "rates": {"100 °C": {"prefactor_THz": 52.0, "log10_of_the_rate_per_second": {"r²SCAN": -3.1, "HSE06": -4.9, "DD-PBE0": -6.1, "HISS": -10.3, "HSE06, relaxed": -4.9}, "range_in_decades": 7.2}, "250 °C": {"prefactor_THz": 32.0, "log10_of_the_rate_per_second": {"r²SCAN": 1.5, "HSE06": 0.2, "DD-PBE0": -0.7, "HISS": -3.7, "HSE06, relaxed": 0.2}, "range_in_decades": 5.1}, "400 °C": {"prefactor_THz": 26.0, "log10_of_the_rate_per_second": {"r²SCAN": 4.0, "HSE06": 3.0, "DD-PBE0": 2.3, "HISS": 0.0, "HSE06, relaxed": 3.0}, "range_in_decades": 4.0}}, "notes": ["Its rates count the other saddle given too, while the barrier and the prefactor beside them are those of r²SCAN's highest alone. A height over it is from single points at both saddles, as the search left them, with spin tested only at a narrow gap. Relaxed HSE06 takes HSE06's."]}, {"hop": "the vacancy moves", "saddles_on_the_way": 3, "at_the_highest": "a rearrangement on the way", "film's_change": {"furthest_move": "O by 1.84 Å", "move_over_0.5_Å": "4 O and 5 Zn", "bonds_broken": "4 Zn–O", "bonds_made": "7 Zn–O"}, "saddle": {"its_unstable_mode_moves_most": "Ga", "moving_O's_metals": "Ga at 1.85 Å (4 O), Zn at 1.96 Å (3 O), Zn at 1.97 Å (4 O), Zn at 2.43 Å (5 O)", "atoms_within_3.5_Å_of_the_moving_O_xyz": "O 0.00 0.00 0.00; Ga -0.03 -1.78 -0.52; Zn -1.44 0.41 -1.26; Zn 0.95 0.41 1.67; Zn -1.78 0.09 1.65; O -1.46 -1.49 -1.69; O -2.11 -1.76 0.91; O 2.71 -0.33 1.12; O -0.38 -0.64 2.89; O 1.04 -2.80 0.56; O -1.57 2.13 1.60; O -2.29 1.94 -1.58", "imaginary_wavenumber_cm⁻¹": 112}, "end": {"metals_about_the_emptied_site": "GaZn3"}, "end_over_the_start_eV": {"r²SCAN": 0.92, "HSE06": 1.04, "DD-PBE0": 1.08, "HISS": 1.26, "HSE06, relaxed": 1.04}, "barrier_eV": {"r²SCAN": 1.37, "HSE06": 1.52, "DD-PBE0": 1.59, "HISS": 1.85, "HSE06, relaxed": 1.52}, "barrier's_range_across_methods": {"eV": 0.48, "percent_of_their_mean": 31}, "zero-point_change_eV": -0.08, "rates": {"100 °C": {"prefactor_THz": 30.0, "log10_of_the_rate_per_second": {"r²SCAN": -5.0, "HSE06": -7.0, "DD-PBE0": -8.0, "HISS": -11.5, "HSE06, relaxed": -7.0}, "range_in_decades": 6.5}, "250 °C": {"prefactor_THz": 22.0, "log10_of_the_rate_per_second": {"r²SCAN": 0.1, "HSE06": -1.3, "DD-PBE0": -2.0, "HISS": -4.5, "HSE06, relaxed": -1.3}, "range_in_decades": 4.6}, "400 °C": {"prefactor_THz": 19.0, "log10_of_the_rate_per_second": {"r²SCAN": 3.0, "HSE06": 1.9, "DD-PBE0": 1.4, "HISS": -0.6, "HSE06, relaxed": 1.9}, "range_in_decades": 3.6}}}, {"hop": "the vacancy moves", "saddles_on_the_way": 3, "film's_change": {"furthest_move": "O by 2.63 Å", "move_over_0.5_Å": "4 O, 6 Zn and 1 Ga", "bonds_broken": "1 Ga–O and 6 Zn–O", "bonds_made": "1 Ga–O and 6 Zn–O"}, "saddle": {"its_unstable_mode_moves_most": "O", "moving_O's_metals": "Zn at 1.90 Å (3 O), Zn at 1.98 Å (4 O), Zn at 2.25 Å (4 O), Ga at 2.28 Å (4 O)", "atoms_within_3.5_Å_of_the_moving_O_xyz": "O 0.00 0.00 0.00; Zn -0.83 1.39 0.99; Zn -0.05 -1.92 0.48; Zn 2.09 0.71 -0.42; Ga -1.47 -0.56 -1.65; O -0.43 -2.03 -1.55; O -1.37 1.10 -2.40; O -0.05 -1.48 2.58; O 1.92 0.23 -2.31; Zn 1.48 -0.38 2.65; Zn 1.44 -1.63 -2.24; O -1.59 0.83 2.69; O -0.98 3.13 0.27; Zn 0.30 0.90 -3.36; O 1.56 1.54 2.72", "imaginary_wavenumber_cm⁻¹": 139}, "end": {"metals_about_the_emptied_site": "Zn4"}, "end_over_the_start_eV": {"r²SCAN": 0.9, "HSE06": 0.92, "DD-PBE0": 0.92, "HISS": 0.92, "HSE06, relaxed": 0.92}, "barrier_eV": {"r²SCAN": 1.78, "HSE06": 1.92, "DD-PBE0": 1.96, "HISS": 2.11, "HSE06, relaxed": 1.92}, "barrier's_range_across_methods": {"eV": 0.33, "percent_of_their_mean": 17}, "zero-point_change_eV": -0.03, "rates": {"100 °C": {"prefactor_THz": 12.0, "log10_of_the_rate_per_second": {"r²SCAN": -10.9, "HSE06": -12.8, "DD-PBE0": -13.3, "HISS": -15.4, "HSE06, relaxed": -12.8}, "range_in_decades": 4.5}, "250 °C": {"prefactor_THz": 11.0, "log10_of_the_rate_per_second": {"r²SCAN": -4.1, "HSE06": -5.4, "DD-PBE0": -5.8, "HISS": -7.3, "HSE06, relaxed": -5.4}, "range_in_decades": 3.2}, "400 °C": {"prefactor_THz": 11.0, "log10_of_the_rate_per_second": {"r²SCAN": -0.3, "HSE06": -1.3, "DD-PBE0": -1.6, "HISS": -2.7, "HSE06, relaxed": -1.3}, "range_in_decades": 2.5}}}, {"hop": "the vacancy moves", "saddles_on_the_way": 3, "film's_change": {"furthest_move": "O by 2.95 Å", "move_over_0.5_Å": "7 O, 8 Zn and 3 Ga", "bonds_broken": "2 Ga–O and 9 Zn–O", "bonds_made": "3 Ga–O and 13 Zn–O"}, "saddle": {"its_unstable_mode_moves_most": "O", "moving_O's_metals": "Zn at 1.95 Å (3 O), Ga at 2.03 Å (5 O), Zn at 2.12 Å (5 O), Ga at 2.24 Å (4 O)", "atoms_within_3.5_Å_of_the_moving_O_xyz": "O 0.00 0.00 0.00; Zn 1.29 0.61 -1.33; Ga 0.10 -1.75 1.02; Zn -1.30 0.78 1.47; Ga -1.98 -0.67 -0.81; O -1.39 -2.25 -0.12; Zn 1.72 1.46 1.45; O -2.58 0.86 -0.08; O -0.41 -0.94 2.58; O 1.80 -2.17 0.46; O 2.68 -0.69 -1.66; O 0.98 2.37 -1.96; Zn 3.31 -0.93 0.23", "imaginary_wavenumber_cm⁻¹": 132}, "end": {"metals_about_the_emptied_site": "GaZn3"}, "end_over_the_start_eV": {"r²SCAN": 1.07, "HSE06": 1.18, "DD-PBE0": 1.2, "HISS": 1.41, "HSE06, relaxed": 1.17}, "barrier_eV": {"r²SCAN": 1.81, "HSE06": 1.97, "DD-PBE0": 2.0, "HISS": 2.25, "HSE06, relaxed": 1.97}, "barrier's_range_across_methods": {"eV": 0.44, "percent_of_their_mean": 22}, "zero-point_change_eV": -0.08, "rates": {"100 °C": {"prefactor_THz": 57.0, "log10_of_the_rate_per_second": {"r²SCAN": -10.7, "HSE06": -12.9, "DD-PBE0": -13.3, "HISS": -16.7, "HSE06, relaxed": -12.9}, "range_in_decades": 6.0}, "250 °C": {"prefactor_THz": 44.0, "log10_of_the_rate_per_second": {"r²SCAN": -3.8, "HSE06": -5.4, "DD-PBE0": -5.7, "HISS": -8.1, "HSE06, relaxed": -5.4}, "range_in_decades": 4.3}, "400 °C": {"prefactor_THz": 39.0, "log10_of_the_rate_per_second": {"r²SCAN": 0.0, "HSE06": -1.2, "DD-PBE0": -1.4, "HISS": -3.3, "HSE06, relaxed": -1.2}, "range_in_decades": 3.3}}}]}, {"charge": "0", "start": {"vacant_O_site_in_the_perfect_film": {"its_metals_(and_how_many_O_each_has)": "Ga at 1.82 Å (4 O), Ga at 1.84 Å (4 O), Zn at 1.98 Å (4 O)", "Bader_charge_e": -1.34, "electron's_potential_energy_over_the_mean_at_O_eV": -0.28}, "trapped_electrons": {"in_a_bond_whose_level_is_mixed_with_r²SCAN's_highest_valence_state,_or_lies_under_it": "Ga with 3 O (and gains 0.67 e), Ga with 3 O (and gains 0.58 e)", "closest_of_those_metals": "Ga–Ga at 2.55 Å, against 3.29 in the perfect film"}}, "search": "11 relaxations at neighbouring places, 17 NEBs and 18 saddles", "ionising": "It can give electrons to the conduction band. In r²SCAN the lowest such way found has its top 1.25 eV over the start. That is only an upper bound, and has no rate, since the band lies well over its true edge at this k-point. That way is lower than any hop that was found at this charge, so in r²SCAN it would probably ionise first.", "hops": [{"hop": "the vacancy moves", "saddles_on_the_way": 1, "film's_change": {"furthest_move": "O by 3.03 Å", "move_over_0.5_Å": "1 O and 1 Zn", "bonds_broken": "3 Zn–O", "bonds_made": "2 Ga–O and 1 Zn–O"}, "saddle": {"its_unstable_mode_moves_most": "O", "moving_O's_metals": "Ga at 1.93 Å (4 O), Zn at 1.93 Å (4 O), Zn at 1.93 Å (4 O)", "atoms_within_3.5_Å_of_the_moving_O_xyz": "O 0.00 0.00 0.00; Ga -0.72 -0.39 -1.74; Zn 0.76 -1.75 0.25; Zn -0.45 1.71 0.77; Ga -2.39 -0.42 0.37; O 0.57 -1.75 -1.83; O -0.46 1.06 2.65; O -0.30 1.19 -2.67; O 1.07 -1.36 2.40; O -2.55 1.41 1.02; O -2.01 -1.40 1.92; Ga -0.58 -0.79 3.04; O 0.04 3.36 -0.06; Zn 2.58 -0.24 2.34", "imaginary_wavenumber_cm⁻¹": 224}, "end": {"trapped_electrons": {"of_the_highest_filled_level": "Zn with 3 O has 16% (and gains 0.44 e), Zn with 3 O has 14% (and gains 0.44 e), Zn with 3 O has 12% (and gains 0.31 e)", "closest_of_those_metals": "Zn–Zn at 2.51 Å, against 2.85 in the perfect film"}, "metals_about_the_emptied_site": "Zn4"}, "end_over_the_start_eV": {"r²SCAN": -0.01, "HSE06": -0.03, "DD-PBE0": -0.05, "HISS": -0.11, "HSE06, relaxed": -0.03}, "barrier_eV": {"r²SCAN": 2.13, "HSE06": 2.36, "DD-PBE0": 2.49, "HISS": 2.67, "HSE06, relaxed": 2.37}, "barrier's_range_across_methods": {"eV": 0.53, "percent_of_their_mean": 22}, "zero-point_change_eV": 0.0, "rates": {"100 °C": {"prefactor_THz": 12.0, "log10_of_the_rate_per_second": {"DD-PBE0": -20.5, "HISS": -23.0}, "range_in_decades": 2.5}, "250 °C": {"prefactor_THz": 14.0, "log10_of_the_rate_per_second": {"DD-PBE0": -10.8, "HISS": -12.6}, "range_in_decades": 1.8}, "400 °C": {"prefactor_THz": 14.0, "log10_of_the_rate_per_second": {"DD-PBE0": -5.5, "HISS": -6.8}, "range_in_decades": 1.4}}, "notes": ["At the saddle, in r²SCAN, HSE06 and relaxed HSE06, the highest filled level lies over the conduction edge or within 0.3 eV of it, so in a larger cell the band may take its electrons."]}]}], "note_on_the_runs": "A run of rough relaxations has up to four, with the time of all and the steps of the longest.", "run_times": ["rough r²SCAN relaxations of a search, in our DFT code, 6 runs (149 atoms): 168 to 671 s each on 4 vCPUs (AMD EPYC, Intel Xeon).", "rough r²SCAN bands, with their saddles and descents, in our DFT code, 25 runs (149 atoms): 84 to 1,977 s each on 8 vCPUs (AMD EPYC, Intel Xeon).", "rough r²SCAN bands, with their saddles and descents, in our DFT code, 35 runs (149 atoms): 117 to 4,285 s each on 4 vCPUs (AMD EPYC, Intel Xeon).", "r²SCAN saddle search and single point, in our DFT code, 6 runs (149 atoms): 162 to 687 s each on 8 vCPUs (AMD EPYC, Intel Xeon).", "single points in HSE06, DD-PBE0, HISS, with the search for lower states, in our DFT code, 10 runs (149 atoms): 34 to 147 s each on one H100.", "HSE06 saddle search and single point, in our DFT code, 5 runs (149 atoms): 24 to 29 s each on one H100.", "r²SCAN relaxation and single point, in our DFT code, 5 runs (149 atoms): 120 to 426 s each on 8 vCPUs (AMD EPYC, Intel Xeon).", "HSE06 relaxation and single point, in our DFT code, 5 runs (149 atoms): 19 to 31 s each on one H100.", "the whole cell's rough r²SCAN force constants, by finite differences, in our DFT code, 8 runs (149 atoms): 134 to 164 s each on one H100.", "single points in r²SCAN, HSE06, DD-PBE0, HISS, with the search for lower states, in our DFT code, 2 runs (149 atoms): 35 to 42 s each on one H100."]}